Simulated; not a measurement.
{"formula": "Ra3IrO6", "space_group": "C2/m", "property": "magnetic ordering temperature, exchange couplings and magnons", "method": {"name": "r²SCAN linear response, with a classical Monte Carlo", "program": "The DFT code and UppASD 6.0.2", "known_error": "On insulators it came within a fifth of the measured ordering temperature for 10 of 16 in our first test, but within a quarter for only 3 of 11 in a second, where it gave 0.5 to 5 times the measured one."}, "notes": ["These values belong to the calculated collinear order, which may well not be the real one, and another order would have others.", "The spins are turned slightly, with all the electrons free to relax, and the energy is mapped on E = −Σ J e·e over pairs of unit vectors, so a positive J favours parallel spins.", "The response is on a k-mesh of 72 points, with 212 empty bands and a smearing of 0.05 eV.", "The model leaves out anisotropy, which can hold a collinear order against a small gain.", "The Curie–Weiss temperature is much rougher than an ordering temperature, and can have the wrong sign where couplings compete.", "A coupling's neighbours are the number of such pairs that an atom of its first site has, on average.", "With the same couplings, quantum spins S would have mean-field and Curie–Weiss temperatures (S + 1)/S times as large as these classical ones.", "An element's sites are numbered as they come in the structure.", "The values leave out spin–orbit coupling.", "The remaining notes are on the crystal's structure and ground state.", "Nearly all the compounds of Ra from which the hull is built are copies of like elements' compounds, so a missing competing phase is likelier than usual.", "With spin–orbit coupling a gap in r²SCAN is usually too narrow, so it needn't be nearer the real one than the gap without.", "The magnetic orders were compared without spin–orbit coupling, which is strong on Ir, and can change which is lowest.", "r²SCAN can choose the wrong magnetic order, or give one to a crystal that really has none."], "caution": "Some of these results are doubtful; see the notes after them.", "values": {"neel_temperature_K": null, "mean_field_temperature_K": null, "curie_weiss_temperature_K": -158, "model_keeps_the_order": false, "magnon_bandwidth_meV": null, "mean_spins_with_what_they_induce_μB": {"Ir": 2.88}, "chief_couplings": [{"pair": "Ir–Ir", "distance_Å": 6.19, "neighbours": 6, "spins": "67% opposed", "J_meV": -4.65}, {"pair": "Ir–Ir", "distance_Å": 6.48, "neighbours": 4, "spins": "opposed", "J_meV": -2.42}, {"pair": "Ir–Ir", "distance_Å": 6.48, "neighbours": 2, "spins": "parallel", "J_meV": -1.3}, {"pair": "Ir–Ir", "distance_Å": 8.96, "neighbours": 4, "spins": "parallel", "J_meV": -0.17}, {"pair": "Ir–Ir", "distance_Å": 8.96, "neighbours": 2, "spins": "parallel", "J_meV": -0.08}]}, "structure": {"cell": {"a": 10.723, "b": 6.188, "c": 6.48, "beta": 123.48}, "sites": [["Ra", "2a", 0, 0, 0], ["Ra", "4i", 0.2408, 0, 0.7281], ["Ir", "2d", 0, 0.5, 0.5], ["O", "4i", 0.2947, 0, 0.2165], ["O", "8j", 0.0492, 0.2787, 0.3439]], "relaxed_in": "r²SCAN", "starting_structure": "a guess, made by putting other elements into another crystal's structure, with its cell estimated from like compounds, by learned potentials and a fit to DFT's volumes"}, "ground_state": {"method": "r²SCAN", "program": "dft", "energy_above_hull_meV_per_atom": 0, "magnetic_order": "antiferromagnetic"}, "notes_on_the_results": {"notes": ["In this calculation it is an insulator. The moments on O1 (0.18 μB) and O2 (0.15 μB) count as induced, and not as spins.", "All of one atom's couplings add up to: Ir +14.0 meV. In such a sum each counts as positive where it favours this order. The model fades them out between 7 and 14 Å, and each sum is of the faded ones, though the chief couplings are given whole. In the model, parallel spins lie 27 meV per spin above this order, with the structure held.", "Cooled in UppASD, the model ends in a spiral or canted state, 1.4 meV per spin below this order. That gain is 16.6% of the cooled state's energy. In that state the Ir–Ir pairs at 6.19 Å that are parallel in this order have a mean cosine of −0.14, and the Ir–Ir pairs at 6.19 Å that are opposed in this order have a mean cosine of −0.65.", "In a classical Monte Carlo (UppASD) the cooled state orders at 31 K, against 64 K in mean field. Since that state isn't the collinear order that was calculated, neither of its temperatures is given as a value. Couplings from small turns may not hold so far from the calculated order, so they suggest only that turning some spins would lower it.", "In our tests this response put near neighbours' couplings up to about 4 meV too far in favour of the order that it started from. With couplings as weak as these, that can decide whether the order is stable, and raise its temperature and its magnons' energies and speeds.", "The remaining notes are on the crystal's structure and ground state.", "Without a U, the gap in r²SCAN of a compound with moments on an open d shell can be several times too narrow."]}, "run_times": {"this_property": ["r²SCAN single point (20 atoms, 48 k-points, spin-polarised, light settings): 22 s on 16 vCPUs (Intel Xeon).", "r²SCAN single point with exchange couplings (20 atoms, 72 k-points, spin-polarised): 5.5 min on 16 vCPUs (Intel Xeon).", "UppASD, classical Heisenberg Monte Carlo temperature scan with the model's ground state (2 spins and 66 couplings per cell, supercells of some thousands of spins): 60 s on 16 vCPUs (Intel Xeon).", "Together these used 1.8 vCPU-hours."]}}